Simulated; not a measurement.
{"formula": "Fr2Te5", "space_group": "C2/m", "property": "relaxed structure and formation energy", "method": {"name": "r²SCAN+rVV10", "program": "dft", "known_error": "On compounds with a large volume per atom in our tests, it missed measured formation enthalpies by 0.06 eV per atom and volumes by 1.7% on average."}, "notes": ["A learned potential took the relaxation's first steps, and DFT finished it. No distortion of lower symmetry was looked for, except any that an order of spins or orbitals brings, so the crystal may be unstable against one.", "The values with spin–orbit coupling rest on a further run, with no atom moved. All the others leave it out.", "The hull is built from a list of measured and predicted phases of these elements, in the same method. Most of those were relaxed by a learned potential and then loosely by DFT, which in a few left the potential's cell as it was.", "A label such as Te1 counts that element's sites, in the structure's order.", "Nearly all the compounds of Fr from which the hull is built are copies of like elements' compounds, so a missing competing phase is likelier than usual.", "Francium has no stable isotope, so this crystal is radioactive.", "Without spin–orbit coupling, a narrow gap in r²SCAN+rVV10 of a compound of Sb, Te, Hg or Tl can be too wide as well as too narrow."], "values": {"formation_energy_eV_per_atom": -0.646, "energy_above_hull_meV_per_atom": 0, "band_gap_eV": 0.77, "gap_is_direct": false, "least_direct_gap_eV": 0.92, "density_g_per_cm3": 5.95, "volume_Å3_per_atom": 43.19, "magnetic_order": "none", "formation_energy_with_spin_orbit_eV_per_atom": -0.646, "band_gap_with_spin_orbit_eV": 0.69, "least_direct_gap_with_spin_orbit_eV": 0.84, "dimensions_of_bonding": 3, "is_polar": false, "nearest_neighbours_Å": {"Te–Te": 2.78, "Fr–Te": 3.93}, "neighbours": {"Fr": "9 Te at 3.93 to 4.07 Å", "Te1": "4 Te at 3.05 Å and 2 Fr at 3.96 Å", "Te2": "2 Te at 2.78 and 3.05 Å (103° apart) and 4 Fr at 3.93 to 4.07 Å"}, "lowest_mixture_of_other_formulas": [{"formula": "FrTe4", "space_group": "P2_1/c", "share_of_atoms": 0.571, "formation_energy_eV_per_atom": -0.458, "structure_is_by_analogy": true}, {"formula": "Fr2Te3", "space_group": "Cmc2_1", "share_of_atoms": 0.429, "formation_energy_eV_per_atom": -0.869, "structure_is_by_analogy": true}], "energy_above_that_mixture_meV_per_atom": -12}, "structure": {"cell": {"a": 12.401, "b": 9.539, "c": 5.803, "beta": 118.25}, "sites": [["Fr", "4i", 0.3226, 0, 0.6395], ["Te", "2a", 0, 0, 0], ["Te", "8j", 0.0898, 0.2268, 0.7602]], "relaxed_in": "r²SCAN+rVV10", "before_relaxation": {"source": "a guess, made by putting other elements into another crystal's structure, with its cell estimated from like compounds, by learned potentials and a fit to DFT's volumes", "space_group": "C2/m", "cell": {"a": 12.365, "b": 9.758, "c": 5.958, "beta": 117.5}, "sites": [["Fr", "4i", 0.3238, 0, 0.6388], ["Te", "2a", 0, 0, 0], ["Te", "8j", 0.0911, 0.2276, 0.7586]]}}, "notes_on_the_results": {"notes": ["The formation energy is relative to bcc Fr (a calculated form, as the solid has never been made) and trigonal Te.", "Another structure of this formula, one built by analogy with a form of Cs₂Te₅, in space group Cmcm, lies 2 meV per atom below the crystal, which counts as a tie, and has nearly the same volume.", "The relaxed crystal is itself among the listed phases, one built by analogy with a form of Rb₂Te₅.", "No moments survive from a start with parallel spins.", "The band gap is indirect, from Γ to the zone-boundary point k = (1, 0, −0.5). The least direct gap lies at the zone-boundary point k = (1, 0, −0.5). Here k is in the reciprocal axes of the conventional cell."]}, "run_times": {"relaxation_and_ground_state": ["The learned potential PET-MAD, first guess at the structure, which DFT may not use (7 atoms): 11 s on 4 vCPUs (Intel Xeon).", "r²SCAN+rVV10 single point, 2 runs (7 atoms): 20 s (45 k-points) and 42 s (32 k-points, spin-polarised) on 4 vCPUs.", "r²SCAN+rVV10 relaxation, 2 runs (7 atoms): 56 s (75 k-points, 9 steps) and 59 s (147 k-points, 5 steps) on 16 vCPUs.", "r²SCAN+rVV10 single point with band energies, 2 runs (7 atoms, 90 k-points): 14 s (bands at 55 k-points) and 17 s (bands at 111 k-points) on 16 vCPUs (AMD EPYC).", "r²SCAN+rVV10 single point with band energies (7 atoms, 90 k-points, bands at 8 k-points): 32 s on 4 vCPUs (AMD EPYC).", "r²SCAN+rVV10+SOC single point with band energies (7 atoms, 45 k-points, bands at 11 k-points): 40 s on 16 vCPUs (AMD EPYC).", "Together these used 57 vCPU-minutes."]}}